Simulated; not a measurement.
{"material": "amorphous Mg₄₉Si₄₅Ti₆ oxynitride with 29% N", "family": "silicate, aluminate and oxynitride glasses", "design": {"Al": 0, "Mg": 49, "Sr": 0, "La": 0, "Y": 0, "Sc": 0, "Ta": 0, "Ti": 6, "nitrogen": 29}, "nominal_atomic_percent": {"Mg": 21.13, "Si": 19.41, "Ti": 2.59, "O": 40.38, "N": 16.49}, "method": "One small cell of this glass, which a learned potential quenched from the melt. r²SCAN in the DFT code relaxed the atoms without spin, in a cell whose volume the potential had set, and HSE06 was run on the result. A gap lies between a cell's highest filled and lowest empty levels at Γ, so tail and defect states count. The formation energy is from the elements' crystals and O₂ and N₂ molecules, with no correction. The quench is many orders of magnitude faster than any real melt's, and the glass has no hydrogen or pores, so a deposited film may be denser or lighter. This composition may crystallise, unmix or lose nitrogen when it is really melted.", "check_against_measurements": "None of these values has been checked against measurements.", "atoms_in_the_cell": {"Mg": 18, "N": 14, "O": 33, "Si": 16, "Ti": 2}, "shows_crystalline_order": false, "formation_energy_ev_per_atom": -2.34, "r2scan_gap_ev": 2.834, "hse06_gap_ev": 3.839, "relaxation": {"converged": true, "steps": 6, "energy_change_ev": -0.145, "largest_force_left_ev_per_angstrom": 0.04}, "structure_from_the_learned_potential": {"cubic_cell_side_angstrom": 9.982, "positions_angstrom": {"Mg": [[6.514, 0.054, 0.069], [0.505, 9.562, 4.845], [6.35, 2.278, 2.037], [3.688, 4.974, 6.161], [0.68, 2.971, 2.605], [2.317, 6.14, 3.601], [5.299, 4.507, 9.632], [2.347, 5.978, 0.368], [7.093, 4.795, 7.056], [5.237, 1.951, 7.619], [9.559, 8.059, 9.421], [8.474, 0.633, 7.38], [3.849, 8.724, 9.122], [7.981, 4.583, 3.843], [0.572, 1.444, 9.72], [0.072, 4.874, 8.535], [4.113, 8.172, 6.158], [4.485, 8.749, 2.902]], "N": [[9.329, 7.824, 4.852], [0.267, 9.534, 0.864], [1.074, 7.72, 2.883], [8.232, 8.248, 2.282], [6.129, 3.88, 3.358], [4.553, 1.885, 5.196], [0.251, 6.2, 0.076], [7.413, 8.079, 9.605], [4.378, 1.669, 1.786], [2.489, 8.241, 7.537], [3.958, 3.118, 8.756], [9.229, 3.626, 0.967], [2.086, 1.951, 3.859], [2.535, 5.373, 7.966]], "O": [[2.634, 7.979, 0.552], [0.107, 9.492, 7.837], [2.711, 9.683, 2.47], [6.598, 3.076, 0.154], [4.068, 5.143, 1.025], [6.495, 6.197, 1.679], [8.245, 5.398, 5.607], [8.581, 1.605, 9.076], [4.883, 0.556, 9.133], [6.143, 5.802, 8.44], [2.123, 0.511, 6.146], [5.081, 9.266, 4.808], [1.121, 3.145, 8.643], [8.305, 4.05, 8.338], [9.247, 0.983, 5.676], [5.253, 8.106, 7.781], [5.651, 8.707, 1.379], [6.993, 1.181, 4.145], [7.781, 7.439, 7.111], [4.175, 6.871, 3.275], [2.307, 0.606, 8.862], [0.251, 6.459, 7.054], [2.574, 3.175, 6.398], [9.087, 5.794, 2.746], [9.033, 2.961, 3.847], [6.534, 0.793, 6.689], [7.68, 0.808, 1.442], [2.657, 6.579, 5.61], [9.461, 0.468, 3.279], [3.798, 4.451, 4.231], [1.377, 4.841, 2.171], [1.912, 1.917, 1.207], [5.521, 4.098, 6.145]], "Si": [[6.95, 7.699, 1.256], [5.82, 0.68, 5.216], [9.425, 7.387, 3.216], [8.188, 3.105, 9.686], [5.094, 3.508, 4.633], [9.911, 5.162, 1.353], [8.88, 9.79, 1.861], [2.509, 3.649, 8.039], [8.892, 6.817, 6.069], [1.915, 6.715, 7.099], [2.778, 1.88, 5.358], [8.628, 1.491, 4.303], [2.855, 1.378, 2.481], [1.596, 8.693, 1.611], [6.602, 7.357, 8.281], [1.701, 9.717, 7.62]], "Ti": [[3.644, 1.705, 0.014], [5.002, 5.411, 2.549]]}}, "structure_relaxed_by_dft": {"cubic_cell_side_angstrom": 9.982, "positions_angstrom": {"Mg": [[6.473, 0.067, 0.113], [0.484, 9.496, 4.783], [6.38, 2.301, 2.036], [3.669, 4.958, 6.135], [0.701, 2.983, 2.59], [2.29, 6.167, 3.588], [5.288, 4.49, 9.67], [2.331, 5.983, 0.393], [7.09, 4.799, 7.074], [5.215, 1.977, 7.589], [9.525, 8.058, 9.463], [8.488, 0.669, 7.379], [3.838, 8.7, 9.113], [8.003, 4.565, 3.808], [0.561, 1.473, 9.747], [0.073, 4.89, 8.542], [4.099, 8.165, 6.16], [4.481, 8.766, 2.92]], "N": [[9.3, 7.787, 4.851], [0.284, 9.571, 0.851], [1.072, 7.783, 2.914], [8.262, 8.255, 2.25], [6.147, 3.883, 3.366], [4.567, 1.88, 5.212], [0.248, 6.214, 0.08], [7.375, 8.087, 9.618], [4.416, 1.687, 1.72], [2.46, 8.227, 7.545], [3.959, 3.118, 8.768], [9.268, 3.62, 0.961], [2.132, 1.984, 3.829], [2.547, 5.367, 7.975]], "O": [[2.646, 7.974, 0.565], [0.08, 9.477, 7.816], [2.745, 9.717, 2.424], [6.61, 3.083, 0.152], [4.06, 5.134, 1.071], [6.484, 6.221, 1.726], [8.237, 5.35, 5.596], [8.594, 1.622, 9.08], [4.867, 0.537, 9.097], [6.13, 5.782, 8.486], [2.109, 0.483, 6.112], [5.089, 9.265, 4.83], [1.113, 3.158, 8.646], [8.309, 4.071, 8.35], [9.26, 0.964, 5.666], [5.24, 8.068, 7.766], [5.656, 8.737, 1.424], [7.005, 1.167, 4.16], [7.767, 7.34, 7.131], [4.154, 6.883, 3.275], [2.268, 0.605, 8.836], [0.253, 6.414, 7.033], [2.574, 3.149, 6.403], [9.091, 5.807, 2.747], [9.045, 2.947, 3.845], [6.532, 0.802, 6.704], [7.683, 0.812, 1.45], [2.657, 6.576, 5.605], [9.476, 0.475, 3.268], [3.832, 4.472, 4.23], [1.378, 4.875, 2.175], [1.939, 1.939, 1.186], [5.511, 4.069, 6.175]], "Si": [[6.938, 7.722, 1.283], [5.834, 0.676, 5.228], [9.417, 7.39, 3.208], [8.197, 3.119, 9.691], [5.115, 3.516, 4.637], [9.909, 5.172, 1.349], [8.894, 9.803, 1.852], [2.503, 3.647, 8.046], [8.874, 6.771, 6.058], [1.906, 6.688, 7.095], [2.788, 1.866, 5.345], [8.64, 1.48, 4.297], [2.898, 1.413, 2.444], [1.607, 8.721, 1.608], [6.593, 7.331, 8.302], [1.666, 9.706, 7.606]], "Ti": [[3.637, 1.678, 9.957], [4.997, 5.434, 2.568]]}}, "run_times": ["a learned potential's quench at 7 K/ps in LAMMPS, 4 melts to a run, 4 runs (399 to 401 atoms): 4,492 to 4,605 s each on 4 vCPUs (AMD EPYC).", "a learned potential's quench of 6 small cells in LAMMPS (83 atoms): 228 s on 4 vCPUs (AMD EPYC).", "r²SCAN relaxation, 6 runs (77 to 83 atoms): 37 to 129 s each on 16 vCPUs (Intel Xeon).", "r²SCAN single point, 6 runs (77 to 83 atoms): 8 to 28 s each on 16 vCPUs (Intel Xeon).", "HSE06 single point, 6 runs (77 to 83 atoms): 22 to 36 s each on 16 vCPUs (Intel Xeon)."]}